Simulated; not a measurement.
{"material": "Cmcm TaB(001) on R-3c In₅Cl₉(10-11)", "family": "metals on semiconductors and insulators", "design": {"substrate": "In5Cl9", "film": "TaB", "fit": 1}, "method": "One abrupt interface between two stoichiometric slabs in vacuum, at 0 K, with the film strained to the substrate. Indices are on the axes of each space group's standard setting. Each crystal was relaxed beforehand in r²SCAN+rVV10 in VASP. The learned potential PET-MAD ranked its faces and endings, and with D3 chose the arrangement, and but for magnetic metals and some other magnets set the film's thinning and inner displacements and each slab's far face, which DFT holds as they are. r²SCAN+rVV10 in our DFT code (PAW, 480 eV, dipole correction) relaxed up to 6 Å on each side of the interface, and the same atoms of each slab alone, for up to three pairs of endings. The values are those of the pair with the highest work of separation less the cost of its two cuts, which is the potential's less what the bare slabs gain in DFT. Band edges are those of the unstrained bulk crystals in HSE06, plus any spin–orbit shift from r²SCAN in VASP, lined up by the atoms' potentials in each slab's middle, and followed to the interface along any field there.", "check_against_measurements": {"summary": "The barriers were compared with published measurements on 249 pairs, whatever face was measured and with a pair's two barriers related by its measured gap, and were 0.45 eV off for electrons and 0.53 for holes (root mean square), with the largest misses on wide gaps. Their differences between two substrates under one metal beat predicting none, though for electrons only narrowly without the gaps of over 5 eV, but those between two metals on one substrate didn't: they were 0.44 eV off against 0.38, though 70% of those measured at 0.2 eV or more had the right sign. The works were compared with those of 62 pairs, mostly from liquid drops on ceramics or glass and then raised by 28% (the median by which the solid metals' calculated surface energies exceed their liquids' measured surface tensions), and were 0.76 J/m² too high on average, most of all on nitrides, SiC and diamond, and their differences were worse than predicting none (1.04 against 0.54 J/m²). The dipole is unchecked. Where two metals' barriers were calculated to differ by 0.65 eV or more, the measured difference was typically a third of that, so a ranking of metals is the calculation's, and may not hold in real contacts. The 25 electron barriers that were calculated at 0.6 eV or less, with 1.5 eV or more for holes, were 0.5 eV too low on average. About a fifth of the library was added after this comparison: most of its magnets, ordered alloys and semimetals, every crystal of over 24 atoms, and those with Pr, Nd or a noble gas. Eleven electron barriers with those metals, seven of them Cr's, were then 0.77 eV off, or 0.43 without Cr on BN, which was 2.2 eV too low. Three more were stopped unfinished.", "properties": {"electron barrier": {"bar": "missed, with an error in a change of substrate of 0.63 eV, against a bar of 0.40 and 1.31 for predicting no change", "least_change_taken_as_resolved": "0.65 eV"}, "hole barrier": {"bar": "missed, with an error in a change of substrate of 0.80 eV, against a bar of 0.40 and 1.71 for predicting no change", "least_change_taken_as_resolved": "0.8 eV"}}, "failed": {"a barrier's change between two metals on one substrate": "an error of 0.44 eV, against a bar of 0.40 and 0.38 for predicting no change", "work of separation": "an error in a change of 1.04 J/m², against a bar of 0.45 and 0.54 for predicting no change"}}, "known_limit": "Against measurements of liquid metals on crystals with a gap, this method's works of separation did worse than predicting no change. They are those of ideal, clean faces, and can be many times the measured ones, above all on diamond, SiC and nitrides.", "warnings": ["Only those faces of In₅Cl₉ that have small cells were tried, so it may have one of lower energy.", "Nothing tests how far the two crystals would react in time, or whether this interface could be grown. Other faces, endings or oxygen contents can give very different values."], "caution": "Some of these results are doubtful; see the notes after them.", "substrate": {"formula": "In5Cl9", "space_group": "R-3c", "lattice_lengths_A": [12.215, 12.215, 17.366], "face": "(10-11)", "cells_in_the_ending": 1, "outer_planes_before_relaxing": "InCl, Cl₂ at 1.6 Å, In at 2.1 Å, InCl₂ at 3.0 Å (the cut goes through a plane of InCl₃, and leaves it partly filled, with InCl)", "on_the_relaxed_bare_face": "each element's outermost atom lies at a depth of 0.0 Å for Cl and 0.6 Å for In", "hse06_gap_eV": 3.68, "r2scan_rvv10_gap_without_spin_orbit_coupling_eV": 3.09, "spin_orbit_coupling_included": true, "bare_ionisation_energy_eV": 7.23, "bare_electron_affinity_eV": 3.55}, "film": {"formula": "TaB", "space_group": "Cmcm", "lattice_lengths_A": [3.273, 8.664, 3.15], "face": "(001)", "cells_in_the_ending": 1, "outer_planes_before_relaxing": "TaB, TaB at 1.6 Å", "on_the_relaxed_bare_face": "each element's outermost atom lies at a depth of 0.0 Å for Ta and 0.0 Å for B", "note": "The lattice lengths are the unstrained crystal's, and the bare levels the strained film's.", "bare_work_function_eV": 3.67}, "fit": "6 cells of TaB(001) on 1 of In₅Cl₉(10-11), with [5-10] along [1-10-1], in 82.8 Å² and 152 atoms; the film is strained by −0.3% and −2.4% in the plane and +0.7% along its normal", "values": {"electron_barrier_eV": 1.05, "hole_barrier_eV": 2.63, "work_of_separation_J_per_m2": 1.44, "shortest_distance_across_A": 2.42, "interface_dipole_eV": -0.93}, "standard_errors": {"work_of_separation_J_per_m2": 0.01, "electron_barrier_eV": 0.02, "hole_barrier_eV": 0.02, "interface_dipole_eV": 0.23, "shortest_distance_across_A": 0.03}, "definitions": {"electron_barrier_eV": "The substrate's conduction edge less the Fermi level.", "hole_barrier_eV": "The Fermi level less the substrate's valence edge.", "work_of_separation_J_per_m2": "The energy to part the interface into two relaxed slabs, with the film still strained.", "shortest_distance_across_A": "The shortest distance between an atom of the substrate and one of the film.", "interface_dipole_eV": "How far joining raises the film's levels against the substrate's, from where a common vacuum level puts them.", "standard_errors": "Rough allowances for tied endings, a field in a slab, charge in r²SCAN's bands or a semimetal's gap on the k-mesh. They aren't statistical, and leave out the method's own error."}, "search": ["the learned potential PET-MAD, with D3's dispersion, relaxed 64 placings of 2 pairs of endings, and has a work of separation of 1.54 J/m² for this one", "In₅Cl₉ ends, before relaxing and in one cell of its face, in InCl, Cl₂ at 1.6 Å, In at 2.1 Å, InCl₂ at 3.0 Å (the cut goes through a plane of InCl₃, and leaves it partly filled, with InCl)", "TaB ends, before relaxing and in one cell of its face, in TaB, TaB at 1.6 Å"], "other_endings": ["in the same DFT with In₅Cl₉ ending in Cl, InCl₂ at 1.6 Å, In at 2.1 Å, InCl₂ at 3.0 Å (the cut goes through a plane of InCl₃, and leaves it partly filled, with Cl), which ranks 0.02 J/m² behind: electron barrier 1.00 eV, hole barrier 2.68 eV, dipole −1.39 eV and work of separation 1.42 J/m², with a bare ionisation energy of 7.74 eV for In₅Cl₉ and B–In nearest across (its joined cell's furthest atom, of In, moved 3.35 Å; less sure, for a rearranged joined cell, the start of a reaction or of mixing and a slab that may have changed form)", "another pair of endings ties with the first, in this ranking or in the potential's alone, so its values could have come first"], "bonding": "shortest distance across 2.42 Å (Ta–Cl, the film's atom first); contacts within 1.17 times their covalent radii and 0.7 Å of both atoms' shortest: Ta–Cl 7.2 per nm² at 2.42–2.91 Å, B–In 2.4 per nm² at 2.47–2.50 Å, Ta–In 4.8 per nm² at 2.91–3.00 Å", "structure": {"cell_A": [[9.124, 0.0, 0.0], [0.947, 9.075, 0.0], [0.0, 0.0, 46.08]], "symbols": "Cl In Cl Cl In Cl In Cl Cl In Cl Cl In Cl Cl In Cl Cl In Cl In Cl Cl In Cl Cl In Cl Cl In Cl Cl In Cl In Cl Cl In Cl Cl In Cl Cl In Cl Cl In Cl In Cl Cl In Cl Cl In Cl Ta B Ta B Ta B Ta B Ta B Ta B Ta B Ta B Ta B Ta B Ta B Ta B Ta B Ta B Ta B Ta B Ta B Ta B Ta B Ta B Ta B Ta B Ta B Ta B Ta B Ta B Ta B Ta B Ta B Ta B Ta B Ta B Ta B Ta B Ta B Ta B Ta B Ta B Ta B Ta B Ta B Ta B Ta B Ta B Ta B Ta B Ta B Ta B", "substrate_atoms": 56, "positions_from_the_learned_potential_A": [[1.94, 8.44, 6.77], [9.22, 5.99, 7.37], [8.78, 2.61, 8.4], [7.96, 8.54, 8.51], [0.42, 0.36, 8.88], [7.39, 5.33, 9.82], [5.85, 2.31, 10.2], [1.45, 6.86, 9.85], [2.51, 0.91, 9.99], [8.15, 7.38, 10.87], [8.45, 0.59, 11.33], [4.07, 5.15, 11.53], [0.99, 3.64, 11.65], [6.12, 8.45, 11.66], [6.95, 3.34, 13.04], [2.99, 8.05, 12.79], [8.98, 6.53, 13.0], [3.7, 2.03, 13.18], [4.83, 4.35, 13.71], [0.46, 1.79, 14.47], [6.44, 0.3, 14.63], [2.4, 4.78, 14.63], [5.57, 6.4, 14.79], [2.57, 2.32, 15.56], [5.01, 3.2, 16.07], [1.01, 7.57, 16.09], [8.26, 4.69, 16.13], [3.38, 0.11, 16.18], [7.64, 1.59, 17.6], [3.7, 6.09, 17.66], [1.83, 3.21, 17.69], [6.96, 7.58, 17.71], [9.39, 8.46, 18.23], [6.39, 4.38, 18.99], [4.58, 1.41, 19.15], [9.57, 6.0, 19.15], [2.38, 8.99, 19.31], [7.14, 6.43, 20.07], [8.25, 8.79, 20.62], [2.72, 3.5, 21.06], [8.78, 2.73, 20.68], [5.02, 7.42, 20.74], [5.85, 2.51, 22.84], [2.01, 6.93, 21.9], [7.94, 5.55, 22.21], [3.08, 0.61, 23.52], [3.56, 3.19, 23.33], [9.88, 8.63, 24.15], [6.94, 8.45, 23.51], [1.38, 3.15, 24.62], [3.93, 5.57, 23.79], [1.52, 0.68, 25.66], [4.53, 3.46, 26.24], [5.35, 8.01, 26.24], [2.22, 6.25, 26.6], [7.49, 1.96, 26.24], [8.54, 7.8, 39.31], [7.36, 5.46, 39.25], [6.29, 6.93, 37.8], [6.44, 0.05, 37.73], [8.51, 7.75, 36.17], [7.4, 5.53, 36.16], [6.28, 6.92, 34.59], [6.44, 0.07, 34.59], [8.52, 7.75, 33.01], [7.4, 5.53, 33.01], [6.28, 6.92, 31.42], [6.46, 0.07, 31.45], [8.52, 7.74, 29.79], [7.41, 5.56, 29.86], [6.24, 6.9, 28.23], [6.46, 0.11, 28.48], [8.07, 3.26, 39.31], [6.89, 0.92, 39.25], [5.81, 2.39, 37.8], [6.91, 4.59, 37.73], [8.04, 3.22, 36.17], [6.93, 0.99, 36.16], [5.81, 2.38, 34.59], [6.92, 4.61, 34.59], [8.04, 3.22, 33.01], [6.93, 1.0, 33.02], [5.81, 2.39, 31.42], [6.92, 4.6, 31.43], [8.03, 3.21, 29.81], [6.94, 1.02, 29.88], [5.79, 2.31, 28.13], [6.95, 4.7, 28.38], [2.3, 6.29, 39.31], [1.12, 3.95, 39.25], [9.17, 5.42, 37.8], [1.15, 7.61, 37.73], [2.27, 6.24, 36.17], [1.16, 4.02, 36.16], [9.17, 5.41, 34.59], [1.15, 7.63, 34.59], [2.28, 6.24, 33.01], [1.16, 4.02, 33.01], [9.16, 5.41, 31.42], [1.16, 7.63, 31.43], [2.26, 6.24, 29.83], [1.18, 4.04, 29.87], [9.15, 5.32, 28.24], [1.2, 7.71, 28.36], [1.83, 1.75, 39.31], [1.6, 8.49, 39.25], [8.7, 0.88, 37.8], [0.67, 3.08, 37.73], [1.8, 1.7, 36.17], [1.63, 8.56, 36.16], [8.69, 0.87, 34.59], [0.68, 3.1, 34.59], [1.8, 1.7, 33.01], [1.64, 8.56, 33.01], [8.69, 0.87, 31.42], [0.68, 3.1, 31.44], [1.79, 1.7, 29.82], [1.66, 8.59, 29.82], [8.62, 0.86, 28.19], [0.73, 3.15, 28.41], [4.71, 0.24, 39.31], [4.48, 6.97, 39.25], [3.4, 8.44, 37.8], [3.56, 1.56, 37.73], [4.68, 0.19, 36.17], [4.52, 7.04, 36.16], [3.4, 8.43, 34.59], [3.56, 1.58, 34.59], [4.69, 0.19, 33.01], [4.52, 7.05, 33.01], [3.4, 8.43, 31.42], [3.56, 1.58, 31.45], [4.69, 0.18, 29.85], [4.52, 7.07, 29.83], [3.43, 8.44, 28.12], [3.59, 1.58, 28.46], [5.18, 4.78, 39.31], [4.01, 2.44, 39.25], [2.93, 3.9, 37.8], [4.03, 6.1, 37.73], [5.16, 4.73, 36.17], [4.04, 2.51, 36.16], [2.93, 3.9, 34.59], [4.03, 6.12, 34.59], [5.16, 4.73, 33.0], [4.04, 2.51, 33.02], [2.92, 3.89, 31.42], [4.04, 6.12, 31.43], [5.15, 4.71, 29.8], [4.06, 2.52, 29.85], [2.92, 3.82, 28.18], [4.03, 6.15, 28.39]], "relaxed_positions_A": [[1.94, 8.44, 6.77], [9.22, 5.99, 7.37], [8.78, 2.61, 8.4], [7.96, 8.54, 8.51], [0.42, 0.36, 8.88], [7.39, 5.33, 9.82], [5.85, 2.31, 10.2], [1.45, 6.86, 9.85], [2.51, 0.91, 9.99], [8.15, 7.38, 10.87], [8.45, 0.59, 11.33], [4.07, 5.15, 11.53], [0.99, 3.64, 11.65], [6.12, 8.45, 11.66], [6.95, 3.34, 13.04], [2.99, 8.05, 12.79], [8.98, 6.53, 13.0], [3.7, 2.03, 13.18], [4.83, 4.35, 13.71], [0.46, 1.79, 14.47], [6.44, 0.3, 14.63], [2.4, 4.78, 14.63], [5.57, 6.4, 14.79], [2.57, 2.32, 15.56], [5.01, 3.2, 16.07], [1.01, 7.57, 16.09], [8.26, 4.69, 16.13], [3.38, 0.11, 16.18], [7.64, 1.59, 17.6], [3.7, 6.09, 17.66], [1.83, 3.21, 17.69], [6.96, 7.58, 17.71], [9.39, 8.46, 18.23], [6.39, 4.38, 18.99], [4.58, 1.41, 19.15], [9.57, 6.0, 19.15], [2.38, 8.99, 19.31], [7.14, 6.43, 20.07], [8.23, 8.78, 20.59], [2.67, 3.43, 21.01], [8.78, 2.81, 20.96], [5.0, 7.4, 20.66], [5.85, 2.5, 22.73], [2.04, 6.96, 21.93], [7.96, 5.51, 22.19], [3.17, 0.59, 23.47], [3.54, 3.16, 23.29], [9.93, 8.79, 23.94], [6.99, 8.54, 23.55], [1.33, 3.12, 24.46], [3.95, 5.54, 23.72], [1.56, 0.62, 25.63], [4.47, 3.4, 26.16], [5.48, 7.95, 26.15], [2.23, 6.28, 26.59], [7.48, 1.91, 26.18], [8.52, 7.8, 39.3], [7.35, 5.46, 39.24], [6.27, 6.93, 37.78], [6.42, 0.05, 37.72], [8.5, 7.75, 36.16], [7.38, 5.53, 36.15], [6.27, 6.92, 34.58], [6.43, 0.07, 34.58], [8.51, 7.75, 32.99], [7.38, 5.53, 33.0], [6.26, 6.92, 31.4], [6.44, 0.07, 31.45], [8.51, 7.74, 29.78], [7.4, 5.56, 29.85], [6.23, 6.91, 28.21], [6.43, 0.11, 28.45], [8.05, 3.27, 39.3], [6.87, 0.93, 39.24], [5.79, 2.39, 37.78], [6.9, 4.59, 37.72], [8.02, 3.22, 36.16], [6.91, 1.0, 36.15], [5.79, 2.39, 34.58], [6.9, 4.61, 34.58], [8.03, 3.22, 32.99], [6.91, 0.99, 33.0], [5.79, 2.39, 31.4], [6.9, 4.6, 31.42], [8.02, 3.22, 29.78], [6.92, 1.03, 29.86], [5.75, 2.3, 28.09], [6.95, 4.72, 28.34], [2.28, 6.29, 39.3], [1.11, 3.95, 39.24], [9.15, 5.42, 37.78], [1.13, 7.61, 37.72], [2.26, 6.24, 36.16], [1.14, 4.02, 36.15], [9.15, 5.41, 34.58], [1.13, 7.63, 34.58], [2.26, 6.24, 32.99], [1.15, 4.01, 32.99], [9.14, 5.41, 31.4], [1.14, 7.63, 31.42], [2.25, 6.24, 29.81], [1.16, 4.04, 29.84], [9.15, 5.34, 28.24], [1.14, 7.68, 28.32], [1.81, 1.75, 39.3], [1.58, 8.49, 39.24], [8.68, 0.88, 37.78], [0.66, 3.08, 37.72], [1.78, 1.7, 36.16], [1.62, 8.56, 36.15], [8.68, 0.87, 34.58], [0.66, 3.1, 34.58], [1.78, 1.71, 32.99], [1.62, 8.55, 32.99], [8.68, 0.87, 31.39], [0.66, 3.09, 31.42], [1.78, 1.7, 29.79], [1.64, 8.59, 29.78], [8.58, 0.88, 28.19], [0.71, 3.14, 28.37], [4.69, 0.24, 39.3], [4.46, 6.98, 39.24], [3.38, 8.44, 37.78], [3.54, 1.57, 37.72], [4.67, 0.19, 36.16], [4.5, 7.05, 36.15], [3.38, 8.44, 34.58], [3.54, 1.58, 34.58], [4.67, 0.19, 32.99], [4.5, 7.04, 32.99], [3.38, 8.44, 31.39], [3.55, 1.59, 31.44], [4.67, 0.19, 29.83], [4.5, 7.08, 29.8], [3.4, 8.45, 28.13], [3.58, 1.56, 28.41], [5.17, 4.78, 39.3], [3.99, 2.44, 39.24], [2.91, 3.91, 37.78], [4.01, 6.1, 37.72], [5.14, 4.73, 36.16], [4.03, 2.51, 36.15], [2.91, 3.9, 34.58], [4.02, 6.12, 34.58], [5.14, 4.73, 32.99], [4.03, 2.5, 32.99], [2.91, 3.9, 31.39], [4.02, 6.12, 31.41], [5.14, 4.72, 29.77], [4.05, 2.52, 29.82], [2.91, 3.81, 28.16], [4.02, 6.15, 28.34]], "largest_force_eV_per_A": 0.066}, "notes_on_the_results": {"warnings": ["In₅Cl₉'s bare levels, and so the dipole, are those of its partly filled plane, and may be far from a real surface's. So may the line-up, where the crystals hardly bond.", "The joined cell has rearranged, moving an atom of Cl in In₅Cl₉ by 2.6 Å, and another search could end elsewhere.", "The crystals have begun to react or mix, and the values include that. These atoms have lost at least half of their shortest bonds to their own crystal, and are bonded to the other: 1 In of In₅Cl₉ (from Cl to Ta) and 2 Cl of In₅Cl₉ (from In to Ta)."]}, "run_times": ["structure search with the learned potential PET-MAD and D3 (152 atoms): 752 s on 16 vCPUs (AMD EPYC).", "r²SCAN+rVV10 potentials and edges of a bulk crystal in our DFT code (28 atoms): 14 s on 16 vCPUs (AMD EPYC).", "HSE06 band edges of a bulk crystal in our DFT code (28 atoms): 26 s on 60 vCPUs (Intel Xeon).", "r²SCAN+rVV10 relaxation of a slab in our DFT code, 5 runs (56 to 152 atoms): 46 to 424 s each on 16 vCPUs (AMD EPYC).", "r²SCAN+rVV10 single point of a slab in our DFT code, 5 runs (56 to 152 atoms): 33 to 295 s each on 16 vCPUs (AMD EPYC, Intel Xeon)."]}